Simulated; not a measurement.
{"material": "P-4m2 AlInP₂(112) [zincblende (110)] on Pm-3m RbCaF₃(110)", "family": "junctions of semiconductors and insulators", "design": {"substrate": "RbCaF3", "film": "AlInP2", "fit": 1}, "method": "One abrupt interface between two stoichiometric slabs in vacuum, at 0 K, with the film strained to the substrate. Indices are on the axes of each space group's standard setting. Each crystal was relaxed beforehand in r²SCAN+rVV10 in VASP. The learned potential PET-MAD ranked its faces and endings, and with D3 chose the arrangement, and but for magnetic metals and some other magnets set the film's thinning and inner displacements and each slab's far face, which DFT holds as they are. r²SCAN+rVV10 in our DFT code (PAW, 480 eV, dipole correction) relaxed up to 6 Å on each side of the interface, and the same atoms of each slab alone, for up to three pairs of endings. The values are those of the pair with the highest work of separation less the cost of its two cuts, which is the potential's less what the bare slabs gain in DFT. Band edges are those of the unstrained bulk crystals in HSE06, plus any spin–orbit shift from r²SCAN in VASP, lined up by the atoms' potentials in each slab's middle, and followed to the interface along any field there.", "check_against_measurements": {"summary": "The valence offsets were compared with published measurements on 103 pairs, whatever face was measured, and the conduction offsets on 40, many of them derived from measured gaps. They were 0.91 and 0.93 eV off (root mean square). Half of the valence offsets were within 0.38 eV, but 19 missed by over 1 eV, and the worst by 3.9 eV. Sorted afterwards, those with a face that is said to be made neutral by a partly filled plane, or with a warning of a field, did no better than predicting no change, and those with a gap of over 6 eV were about 1.2 eV off. The work and the dipole are unchecked. About a fifth of the library was added after this comparison: most of its magnets, ordered alloys and semimetals, every crystal of over 24 atoms, and those with Pr, Nd or a noble gas.", "properties": {"valence offset": {"bar": "missed, with a mean error in a change of 0.92 eV, against a bar of 0.35 and 1.76 for predicting no change", "least_change_taken_as_resolved": "0.95 eV"}, "conduction offset": {"bar": "missed, with a mean error in a change of 0.70 eV, against a bar of 0.35 and 1.42 for predicting no change", "least_change_taken_as_resolved": "0.95 eV"}}}, "warnings": ["AlInP₂ is a small ordered cell, which stands for a crystal whose mixed atoms are usually disordered. Its gap and band edges may differ from a random one's by a few tenths of an eV.", "Nothing tests how far the two crystals would react in time, or whether this interface could be grown. Other faces, endings or oxygen contents can give very different values."], "caution": "Some of these results are doubtful; see the notes after them.", "substrate": {"formula": "RbCaF3", "space_group": "Pm-3m", "lattice_lengths_A": [4.438, 4.438, 4.438], "face": "(110)", "cells_in_the_ending": 1, "outer_planes_before_relaxing": "F, RbCaF at 1.6 Å (the cut goes through a plane of F₂, and leaves it partly filled, with F)", "on_the_relaxed_bare_face": "each element's outermost atom lies at a depth of 0.0 Å for F, 1.0 Å for Ca and 1.1 Å for Rb", "hse06_gap_eV": 8.72, "r2scan_rvv10_gap_without_spin_orbit_coupling_eV": 7.38, "spin_orbit_coupling_included": true, "bare_ionisation_energy_eV": 9.55, "bare_electron_affinity_eV": 0.83}, "film": {"formula": "AlInP2", "space_group": "P-4m2", "lattice_lengths_A": [4.0, 4.0, 5.688], "face": "(112)", "cells_in_the_ending": 1, "outer_planes_before_relaxing": "AlInP₂, AlInP₂ at 2.1 Å", "on_the_relaxed_bare_face": "each element's outermost atom lies at a depth of 0.0 Å for P, 0.7 Å for In and 0.8 Å for Al", "note": "The lattice lengths are the unstrained crystal's, and the bare levels the strained film's.", "hse06_gap_eV": 2.19, "r2scan_rvv10_gap_without_spin_orbit_coupling_eV": 1.84, "spin_orbit_coupling_included": true, "bare_ionisation_energy_eV": 5.66, "bare_electron_affinity_eV": 3.48}, "fit": "2 cells of AlInP₂(112) on 3 of RbCaF₃(110), with [11-1] along [1-11], in 83.5 Å² and 162 atoms; the film is strained by −3.9% and −4.2% in the plane and +3.2% along its normal", "values": {"valence_offset_eV": 4.9, "conduction_offset_eV": -1.63, "work_of_separation_J_per_m2": 1.01, "shortest_distance_across_A": 1.75, "interface_dipole_eV": 1.01, "alignment": "straddling (type I), with the lower conduction edge in AlInP₂ and the higher valence edge in AlInP₂"}, "standard_errors": {}, "definitions": {"valence_offset_eV": "The film's valence edge less the substrate's.", "conduction_offset_eV": "The film's conduction edge less the substrate's.", "work_of_separation_J_per_m2": "The energy to part the interface into two relaxed slabs, with the film still strained.", "shortest_distance_across_A": "The shortest distance between an atom of the substrate and one of the film.", "interface_dipole_eV": "How far joining raises the film's levels against the substrate's, from where a common vacuum level puts them."}, "search": ["the learned potential PET-MAD, with D3's dispersion, relaxed 32 placings, and has a work of separation of 1.07 J/m² for this one", "RbCaF₃ ends, before relaxing and in one cell of its face, in F, RbCaF at 1.6 Å (the cut goes through a plane of F₂, and leaves it partly filled, with F)", "AlInP₂ ends, before relaxing and in one cell of its face, in AlInP₂, AlInP₂ at 2.1 Å", "AlInP₂'s indices are on its ordered cell's axes, and its (112) is the (110) face of its parent zincblende"], "other_endings": [], "bonding": "shortest distance across 1.75 Å (Al–F, the film's atom first); contacts within 1.17 times their covalent radii and 0.7 Å of both atoms' shortest: Al–F 1.2 per nm² at 1.75 Å, In–F 2.4 per nm² at 2.14–2.18 Å, P–Ca 4.8 per nm² at 3.07–3.19 Å, P–Rb 4.8 per nm² at 3.37–3.59 Å", "structure": {"cell_A": [[4.438, 6.276, 0.0], [-8.875, 6.276, 0.0], [0.0, 0.0, 50.4]], "symbols": "F Rb Ca F F F Rb Ca F F F Rb Ca F F F Rb Ca F F F Rb Ca F F F Rb Ca F F F Rb Ca F F F Rb Ca F F F Rb Ca F F F Rb Ca F F F Rb Ca F F F Rb Ca F F F Rb Ca F F F Rb Ca F F F Rb Ca F F F Rb Ca F F F Rb Ca F F F Rb Ca F F P In Al P P In Al P P In Al P P In Al P P In Al P P In Al P P In Al P P In Al P P In Al P P In Al P P In Al P P In Al P P In Al P P In Al P P In Al P P In Al P P In Al P P In Al P", "substrate_atoms": 90, "positions_from_the_learned_potential_A": [[-2.22, 8.25, 7.01], [-4.43, 9.38, 8.12], [-2.21, 6.37, 8.03], [-4.43, 6.0, 7.91], [-2.22, 10.83, 9.4], [-2.22, 7.57, 9.84], [-4.44, 6.25, 11.23], [-2.22, 9.4, 11.13], [-4.44, 9.45, 11.16], [-2.22, 7.84, 12.72], [-2.22, 10.98, 12.72], [-4.44, 9.41, 14.29], [-2.22, 6.28, 14.29], [-4.44, 6.28, 14.29], [-6.66, 4.71, 15.86], [-2.22, 7.84, 15.86], [-4.44, 6.28, 17.43], [-2.22, 9.41, 17.43], [-4.44, 9.41, 17.43], [-2.22, 7.84, 19.0], [-2.22, 10.98, 19.0], [-4.47, 9.43, 20.44], [-2.22, 6.27, 20.57], [-4.43, 6.29, 20.56], [-6.58, 4.81, 22.3], [-2.13, 7.77, 22.27], [-4.5, 6.35, 23.45], [-2.27, 9.43, 23.77], [-4.38, 9.2, 23.2], [-6.78, 7.7, 25.03], [-6.65, 8.25, 7.01], [0.0, 3.1, 8.12], [-6.65, 6.37, 8.03], [-4.43, 12.27, 7.91], [2.22, 4.56, 9.4], [-6.66, 7.57, 9.84], [-4.44, 12.52, 11.23], [-6.65, 9.4, 11.13], [0.0, 3.17, 11.16], [-6.66, 7.84, 12.72], [2.22, 4.71, 12.72], [0.0, 3.14, 14.29], [-6.66, 6.28, 14.29], [-0.0, 0.0, 14.29], [2.22, 4.71, 15.86], [-6.66, 7.84, 15.86], [-0.0, 0.0, 17.43], [2.22, 3.14, 17.43], [0.0, 3.14, 17.43], [-6.66, 7.84, 19.0], [2.22, 4.71, 19.0], [0.02, 3.16, 20.48], [-6.64, 6.28, 20.54], [-4.43, 12.53, 20.51], [2.29, 4.86, 22.26], [-6.68, 7.95, 22.04], [0.12, 0.25, 23.32], [-6.53, 9.5, 23.7], [0.05, 3.16, 23.38], [-4.84, 10.97, 25.22], [-2.22, 1.98, 7.01], [0.0, 9.38, 8.12], [2.22, 6.37, 8.03], [0.0, 6.0, 7.91], [-2.22, 4.56, 9.4], [2.21, 7.57, 9.84], [0.0, 6.25, 11.23], [-2.22, 3.12, 11.13], [-4.44, 3.17, 11.16], [-2.22, 1.57, 12.72], [-2.22, 4.71, 12.72], [-4.44, 3.14, 14.29], [2.22, 6.28, 14.29], [0.0, 6.28, 14.29], [-2.22, 4.71, 15.86], [-2.22, 1.57, 15.86], [-0.0, 6.28, 17.43], [-2.22, 3.14, 17.43], [-4.44, 3.14, 17.43], [-2.22, 1.57, 19.0], [-2.22, 4.71, 19.0], [-4.41, 3.13, 20.54], [2.22, 6.28, 20.55], [0.0, 6.23, 20.58], [-2.34, 4.61, 22.09], [2.2, 7.8, 22.2], [-0.09, 6.21, 23.49], [-2.18, 3.1, 23.74], [-0.02, 9.14, 23.78], [-2.31, 4.92, 24.97], [-5.62, 4.5, 43.39], [0.94, 2.34, 42.64], [-1.4, 8.63, 42.61], [-3.49, 7.88, 43.18], [-4.46, 10.74, 41.06], [-6.53, 5.22, 41.1], [-4.35, 8.42, 41.04], [-6.55, 7.7, 40.81], [-3.33, 7.61, 39.04], [3.46, 5.27, 38.88], [1.17, 2.15, 38.88], [-5.49, 4.61, 38.84], [-6.64, 7.6, 36.95], [-4.29, 8.38, 36.85], [-6.57, 5.28, 36.84], [-4.34, 10.86, 36.74], [-5.53, 4.47, 34.88], [1.26, 2.12, 34.78], [3.42, 5.29, 34.77], [-3.23, 7.73, 34.67], [-4.41, 10.75, 32.81], [-6.5, 5.26, 32.71], [-4.34, 8.43, 32.7], [-6.55, 7.74, 32.6], [-3.36, 7.64, 30.69], [3.48, 5.27, 30.65], [1.22, 2.18, 30.65], [-5.46, 4.61, 30.51], [-6.62, 7.65, 28.68], [-4.29, 8.48, 28.46], [-6.56, 5.34, 28.5], [-4.34, 10.96, 28.47], [-5.66, 4.65, 26.42], [0.98, 2.18, 26.7], [3.25, 5.39, 26.61], [-3.13, 7.83, 26.28], [-1.18, 1.36, 43.39], [-3.5, 5.48, 42.64], [3.03, 5.49, 42.61], [0.95, 4.75, 43.18], [-0.02, 7.6, 41.06], [-2.09, 2.09, 41.1], [0.09, 5.28, 41.04], [-2.12, 4.56, 40.81], [1.11, 4.47, 39.04], [-0.98, 8.4, 38.88], [-3.27, 5.28, 38.88], [-1.06, 1.47, 38.84], [-2.2, 4.46, 36.95], [0.14, 5.25, 36.85], [-2.13, 2.14, 36.84], [0.09, 7.72, 36.74], [-1.09, 1.33, 34.88], [-3.18, 5.26, 34.78], [-1.01, 8.42, 34.77], [1.21, 4.59, 34.67], [0.03, 7.61, 32.81], [-2.06, 2.13, 32.71], [0.1, 5.3, 32.7], [-2.11, 4.6, 32.6], [1.13, 4.5, 30.74], [-1.0, 8.41, 30.69], [-3.26, 5.31, 30.66], [-0.99, 1.47, 30.52], [-2.18, 4.45, 28.75], [0.17, 5.22, 28.5], [-2.08, 2.14, 28.5], [0.16, 7.71, 28.59], [-1.36, 1.44, 26.36], [-3.3, 5.41, 26.78], [-1.21, 8.75, 27.08], [1.1, 4.63, 26.28]], "relaxed_positions_A": [[-2.22, 8.25, 7.01], [-4.43, 9.38, 8.12], [-2.21, 6.37, 8.03], [-4.43, 6.0, 7.91], [-2.22, 10.83, 9.4], [-2.22, 7.57, 9.84], [-4.44, 6.25, 11.23], [-2.22, 9.4, 11.13], [-4.44, 9.45, 11.16], [-2.22, 7.84, 12.72], [-2.22, 10.98, 12.72], [-4.44, 9.41, 14.29], [-2.22, 6.28, 14.29], [-4.44, 6.28, 14.29], [-6.66, 4.71, 15.86], [-2.22, 7.84, 15.86], [-4.44, 6.28, 17.43], [-2.22, 9.41, 17.43], [-4.44, 9.41, 17.43], [-2.22, 7.84, 19.0], [-2.22, 10.98, 19.0], [-4.48, 9.41, 20.45], [-2.22, 6.27, 20.58], [-4.43, 6.3, 20.51], [-6.58, 4.8, 22.27], [-2.13, 7.77, 22.25], [-4.5, 6.37, 23.45], [-2.27, 9.43, 23.76], [-4.37, 9.21, 23.15], [-6.79, 7.69, 24.98], [-6.65, 8.25, 7.01], [0.0, 3.1, 8.12], [-6.65, 6.37, 8.03], [-4.43, 12.27, 7.91], [2.22, 4.56, 9.4], [-6.66, 7.57, 9.84], [-4.44, 12.52, 11.23], [-6.65, 9.4, 11.13], [0.0, 3.17, 11.16], [-6.66, 7.84, 12.72], [2.22, 4.71, 12.72], [0.0, 3.14, 14.29], [-6.66, 6.28, 14.29], [0.0, 0.0, 14.29], [2.22, 4.71, 15.86], [-6.66, 7.84, 15.86], [0.0, 0.0, 17.43], [2.22, 3.14, 17.43], [0.0, 3.14, 17.43], [-6.66, 7.84, 19.0], [2.22, 4.71, 19.0], [0.01, 3.16, 20.54], [-6.64, 6.28, 20.55], [-4.42, 12.54, 20.47], [2.29, 4.87, 22.25], [-6.66, 7.97, 22.01], [0.14, 0.26, 23.33], [-6.51, 9.51, 23.71], [0.06, 3.17, 23.35], [-4.89, 10.94, 25.17], [-2.22, 1.98, 7.01], [0.0, 9.38, 8.12], [2.22, 6.37, 8.03], [0.0, 6.0, 7.91], [-2.22, 4.56, 9.4], [2.21, 7.57, 9.84], [0.0, 6.25, 11.23], [-2.22, 3.12, 11.13], [-4.44, 3.17, 11.16], [-2.22, 1.57, 12.72], [-2.22, 4.71, 12.72], [-4.44, 3.14, 14.29], [2.22, 6.28, 14.29], [0.0, 6.28, 14.29], [-2.22, 4.71, 15.86], [-2.22, 1.57, 15.86], [0.0, 6.28, 17.43], [-2.22, 3.14, 17.43], [-4.44, 3.14, 17.43], [-2.22, 1.57, 19.0], [-2.22, 4.71, 19.0], [-4.4, 3.11, 20.62], [2.22, 6.28, 20.56], [0.0, 6.24, 20.53], [-2.31, 4.6, 22.06], [2.23, 7.83, 22.16], [-0.1, 6.21, 23.52], [-2.18, 3.11, 23.75], [-0.02, 9.15, 23.65], [-2.35, 4.95, 24.91], [-5.63, 4.49, 43.39], [0.94, 2.34, 42.64], [-1.41, 8.63, 42.61], [-3.49, 7.88, 43.18], [-4.46, 10.74, 41.06], [-6.53, 5.22, 41.1], [-4.36, 8.42, 41.04], [-6.56, 7.69, 40.81], [-3.33, 7.61, 39.04], [3.46, 5.26, 38.88], [1.17, 2.14, 38.88], [-5.5, 4.61, 38.84], [-6.64, 7.59, 36.95], [-4.3, 8.38, 36.85], [-6.57, 5.28, 36.84], [-4.35, 10.86, 36.74], [-5.53, 4.46, 34.88], [1.26, 2.12, 34.78], [3.42, 5.28, 34.77], [-3.23, 7.73, 34.67], [-4.41, 10.75, 32.81], [-6.5, 5.26, 32.71], [-4.34, 8.43, 32.7], [-6.55, 7.74, 32.6], [-3.37, 7.64, 30.68], [3.47, 5.27, 30.65], [1.22, 2.16, 30.64], [-5.47, 4.61, 30.49], [-6.63, 7.63, 28.66], [-4.3, 8.48, 28.45], [-6.56, 5.31, 28.48], [-4.36, 10.95, 28.45], [-5.67, 4.63, 26.37], [0.95, 2.17, 26.68], [3.23, 5.35, 26.59], [-3.14, 7.85, 26.24], [-1.19, 1.36, 43.39], [-3.5, 5.48, 42.64], [3.03, 5.49, 42.61], [0.95, 4.74, 43.18], [-0.02, 7.6, 41.06], [-2.09, 2.08, 41.1], [0.08, 5.28, 41.04], [-2.12, 4.56, 40.81], [1.11, 4.47, 39.04], [-0.98, 8.4, 38.88], [-3.27, 5.28, 38.88], [-1.06, 1.47, 38.84], [-2.21, 4.46, 36.95], [0.14, 5.24, 36.85], [-2.13, 2.14, 36.84], [0.09, 7.72, 36.74], [-1.09, 1.33, 34.88], [-3.18, 5.25, 34.78], [-1.02, 8.42, 34.77], [1.21, 4.59, 34.67], [0.02, 7.61, 32.81], [-2.07, 2.12, 32.71], [0.1, 5.29, 32.7], [-2.12, 4.6, 32.6], [1.12, 4.49, 30.72], [-1.01, 8.41, 30.7], [-3.25, 5.3, 30.65], [-0.99, 1.47, 30.51], [-2.19, 4.44, 28.73], [0.16, 5.21, 28.5], [-2.08, 2.12, 28.48], [0.15, 7.7, 28.59], [-1.4, 1.41, 26.33], [-3.32, 5.42, 26.76], [-1.2, 8.72, 27.06], [1.07, 4.62, 26.25]], "largest_force_eV_per_A": 0.045}, "notes_on_the_results": {"warnings": ["RbCaF₃'s bare levels, and so the dipole, are those of its partly filled plane, and may be far from a real surface's. So may the line-up, where the crystals hardly bond.", "The joined cell has rearranged, moving an atom of F in RbCaF₃ by 3.0 Å, and another search could end elsewhere."]}, "run_times": ["structure search with the learned potential PET-MAD and D3 (162 atoms): 420 s on 16 vCPUs (Intel Xeon).", "r²SCAN+rVV10 potentials and edges of a bulk crystal in our DFT code, 2 runs (4 to 5 atoms): 3 to 5 s each on 16 vCPUs (AMD EPYC).", "HSE06 band edges of a bulk crystal in our DFT code, 2 runs (4 to 5 atoms): 7 s each on 16 vCPUs (AMD EPYC, Intel Xeon).", "r²SCAN+rVV10 relaxation of a slab in our DFT code, 3 runs (72 to 162 atoms): 40 to 810 s each on 16 vCPUs (AMD EPYC, Intel Xeon).", "r²SCAN+rVV10 single point of a slab in our DFT code, 3 runs (72 to 162 atoms): 60 to 279 s each on 16 vCPUs (Intel Xeon)."]}